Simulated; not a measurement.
{"film": "amorphous In–Ga oxide (In:Ga = 1:1)", "defect": "one added F", "series": "Added F atoms in amorphous In–Ga oxide (In:Ga = 1:1), from site to site", "method": "Plane-wave PAW DFT in our DFT code, at the one k-point (¼, ¼, ¼) and at the film's own fixed lattice. r²SCAN found the structures, with the middle of a smooth cutoff at 330 eV in the searches and then at 540 eV. HSE06, DD-PBE0 and HISS are single points at those structures, at 510 eV. DD-PBE0 has 1/ε∞ = 0.275 of exact exchange, by the film's calculated ε∞, and HISS is a double range-separated hybrid. An even number of electrons was relaxed without spin, and then tested for a lower magnetic state in r²SCAN, but not in the hybrids. \"HSE06, relaxed\" is no single point, but has each structure converged again in HSE06. At each charge DFT relaxed starting structures about the site. Where a first round of those gave a form of the wanted sort, with an even number of electrons, a learned potential proposed more. The lowest form of that sort was taken, which needn't be the lowest in the cell. Where hops were searched, it then settled, step by step, into any lower minimum that it reaches with its charge kept, either over less than 0.2 eV or, if that minimum is no hop away, by a way no higher than its lowest hop. The film wasn't annealed about it. Only the ion F⁻ was searched, between the film's atoms or in the place of an O that it pushes out. The first starts lay within about 3.5 Å of the chosen O, and were followed wherever they relaxed to. A hop moves the defect by over 1.5 Å, or changes which anions are bonded to each other. It keeps its charge all the way, and in r²SCAN has a barrier back of at least 0.15 eV. Ways on which the charge leaves for a band weren't aimed at, and don't count. A move of under 2.5 Å counts only if the ion both loses a metal and gains one. Changing places with an O was hardly searched. A hop may only cross the void that it's in, and leaving that can take several times as much, so the lowest doesn't show how mobile it is. A hop's barrier is r²SCAN's highest saddle over the start, with no zero-point energy or correction for images. Where it has several, those within 0.1 eV of that one were tested too, and some lower ones, as where its prefactor is large. Its rate adds the waiting time over any of them that lengthens the wait by a quarter or more in some method. An untested one may still be the slowest. A rate is along that one way, and counts no time in any minimum but the start. A hop's end may fall further. A single hop may be undone, so these aren't the activation energies of diffusion. Climbing-image nudged elastic bands (NEBs) ran towards the likeliest neighbouring minima. A saddle was sought at each hump, and any that converged was relaxed down both sides, until saddles, or NEBs with no hump, joined the two ends, or a few rounds had run. The lowest hops found are given, with each sort of end in turn. Rates are from harmonic transition-state theory with quantum modes and no thermal expansion, times Skodje and Truhlar's tunnelling factor for a parabolic barrier. A prefactor is one saddle's rate divided by exp(−barrier/kT), so it includes the zero-point energy, which the barrier leaves out. Every method's rate has r²SCAN's prefactor, in which any other mode within 15 cm⁻¹ of zero counts as 15. The modes are the whole cell's, at the lower cutoff. Structures and charges are r²SCAN's. A way that was still unjoined after a few rounds of NEBs was dropped, unless those put it under every joined hop, in which case more were run. In, Ga and Zn count as bonded to O, F or N within 2.65, 2.35 and 2.5 Å, and to Cl within 0.35 more. Two anions are bonded within 2.1 Å, or 2.3 with Cl. A metal's count of O leaves out an added O₂. Its bond to O is broken or made if it passes that length by 0.15 Å on both sides.", "film's_making": "The film is modelled by 8 cubic, periodic and stoichiometric cells of 180 atoms, with no surface and no hydrogen of their own. A learned potential cooled each from a melt, at 10 K/ps from 1,900 to 700 K, at no pressure. r²SCAN relaxed the cells to zero pressure, though a cube keeps a shear stress of about 1 GPa, and aged them: it put a vacancy (neutral, and +2) or a proton at each O, or a hydride beside each metal atom, relaxed, undid that and relaxed again, and kept any form that was over 0.04 eV lower with no O–O or metal–metal bond. A wider search can still find lower ones. A sputtered or ALD film isn't made so, and its structure may differ.", "known_errors": "At 14 sites of seven such defects in two compositions, r²SCAN's search was repeated with about twice the starts and paths. Two, of F and Cl in an O's place, found lower starts and hadn't ended. Of the others' 14 lowest barriers, eight stayed within 0.05 eV, and six fell, by 3 to 23%, so a lower hop is often missed. Converged again in cells four times as large, in r²SCAN at the lower cutoff, 13 barriers moved by 0.06 eV (root mean square; 4% of their mean), and one of them by about 20%. Another, which moves 26 atoms, didn't converge there. At the same structures, 94 r²SCAN barriers, none of them O₂'s, differed in VASP by 0.05 eV (root mean square; 4% of their mean), and the oxide ion's by 9%. Against the RPA at the same structures, 131 barriers of F, Cl, N₂ and the oxide ion differed by 8% in r²SCAN, 4% in HSE06, 5% in DD-PBE0 and 14% in HISS (root mean squares, over their mean of 1.3 eV). These defects' prefactors weren't tested, and nor was the harmonic approximation.", "lab_check": "We know of no measured barrier or rate that is surely this defect's, so these values are unchecked.", "cell": {"atoms": "In36 Ga36 O108", "side_Å": 13.14, "film's_density_g/cm³": 6.02}, "site": "cell 1, site 124, an O that was chosen at random, apart from its cell's others", "charges": [{"charge": "−1", "start": {"it_is": "a fluoride ion", "its_anions": [{"atom": "F", "its_metals_(and_how_many_O_each_has)": "Ga at 2.00 Å (4 O), Ga at 2.13 Å (5 O), In at 2.31 Å (5 O)", "Bader_charge_e": -0.8}]}, "search": "42 relaxations at neighbouring places, 42 NEBs and 51 saddles, some of which may be the same", "hops": [{"hop": "F moves to another place", "its_move_Å": 2.08, "its_metals": {"kept": "Ga", "lost": "InGa", "gained": "In"}, "saddles_on_the_way": 1, "film's_change": {"furthest_move": "F by 2.08 Å", "move_over_0.5_Å": "1 F, 8 O and 1 In", "bonds_broken": "2 In–O and 2 Ga–O", "bonds_made": "6 In–O and 2 Ga–O"}, "saddle": {"its_unstable_mode_moves_most": "F", "its_anions": [{"atom": "F", "its_metals_(and_how_many_O_each_has)": "Ga at 1.94 Å (4 O), In at 2.45 Å (5 O), In at 2.64 Å (5 O)", "Bader_charge_e": -0.8}], "atoms_within_3.5_Å_of_the_moving_F_xyz": "F 0.00 0.00 0.00; Ga -1.74 0.55 0.65; In 0.01 0.67 -2.35; O -0.57 2.03 1.27; O -1.13 -0.97 -2.11; In 1.46 1.18 1.86; O 2.35 -0.57 1.05; O -2.20 -1.26 1.27; O -2.43 1.18 -0.98; O 0.26 2.57 -1.56; Ga 0.06 -2.38 -2.02; O -0.50 -3.36 -0.55; Ga 3.11 -1.45 -0.37", "imaginary_wavenumber_cm⁻¹": 44}, "end": {"it_is": "a fluoride ion", "its_anions": [{"atom": "F", "its_metals_(and_how_many_O_each_has)": "Ga at 1.96 Å (4 O), In at 2.20 Å (5 O)", "Bader_charge_e": -0.79}]}, "end_over_the_start_eV": {"r²SCAN": 0.87, "HSE06": 0.85, "DD-PBE0": 0.87, "HISS": 0.96, "HSE06, relaxed": 0.84}, "barrier_eV": {"r²SCAN": 1.02, "HSE06": 0.96, "DD-PBE0": 0.97, "HISS": 1.0, "HSE06, relaxed": 0.95}, "barrier's_range_across_methods": {"eV": 0.06, "percent_of_their_mean": 7}, "zero-point_change_eV": -0.01, "rates": {"100 °C": {"prefactor_THz": 8.0, "log10_of_the_rate_per_second": {"r²SCAN": -0.8, "HSE06": -0.1, "DD-PBE0": -0.2, "HISS": -0.6, "HSE06, relaxed": 0.0}, "range_in_decades": 0.9}, "250 °C": {"prefactor_THz": 8.1, "log10_of_the_rate_per_second": {"r²SCAN": 3.1, "HSE06": 3.7, "DD-PBE0": 3.6, "HISS": 3.3, "HSE06, relaxed": 3.7}, "range_in_decades": 0.6}, "400 °C": {"prefactor_THz": 8.2, "log10_of_the_rate_per_second": {"r²SCAN": 5.3, "HSE06": 5.7, "DD-PBE0": 5.7, "HISS": 5.4, "HSE06, relaxed": 5.8}, "range_in_decades": 0.5}}, "notes": ["In HISS there is little or no barrier back, so the end wouldn't last."]}, {"hop": "F moves to another place", "its_move_Å": 2.79, "its_metals": {"kept": "In", "lost": "Ga2", "gained": "Ga"}, "saddles_on_the_way": 3, "film's_change": {"furthest_move": "F by 2.79 Å", "move_over_0.5_Å": "1 F, 3 O and 1 In", "bonds_broken": "4 In–O and 3 Ga–O", "bonds_made": "5 In–O and 2 Ga–O"}, "saddle": {"its_unstable_mode_moves_most": "F", "its_anions": [{"atom": "F", "its_metals_(and_how_many_O_each_has)": "In at 2.04 Å (4 O), In at 2.45 Å (6 O)", "Bader_charge_e": -0.79}], "atoms_within_3.5_Å_of_the_moving_F_xyz": "F 0.00 0.00 0.00; In 0.42 -0.02 -1.99; O 1.13 -1.68 1.35; O -1.93 0.66 1.34; In -0.66 -0.89 2.18; O -1.43 0.96 -1.90; O 1.61 -1.62 -1.60; Ga -1.51 2.30 0.60; O 0.14 3.03 0.70; Ga 1.41 -2.79 -0.10; O 2.70 1.50 0.82; O 2.05 1.26 -2.26; Ga -2.78 -0.31 -2.09", "imaginary_wavenumber_cm⁻¹": 99}, "end": {"it_is": "a fluoride ion", "its_anions": [{"atom": "F", "its_metals_(and_how_many_O_each_has)": "Ga at 2.03 Å (4 O), In at 2.10 Å (4 O)", "Bader_charge_e": -0.79}]}, "end_over_the_start_eV": {"r²SCAN": 1.11, "HSE06": 1.04, "DD-PBE0": 1.04, "HISS": 1.05, "HSE06, relaxed": 1.04}, "barrier_eV": {"r²SCAN": 1.39, "HSE06": 1.33, "DD-PBE0": 1.33, "HISS": 1.33, "HSE06, relaxed": 1.33}, "barrier's_range_across_methods": {"eV": 0.06, "percent_of_their_mean": 5}, "zero-point_change_eV": 0.02, "rates": {"100 °C": {"prefactor_THz": 0.23, "log10_of_the_rate_per_second": {"r²SCAN": -7.4, "HSE06": -6.6, "DD-PBE0": -6.6, "HISS": -6.6, "HSE06, relaxed": -6.6}, "range_in_decades": 0.8}, "250 °C": {"prefactor_THz": 0.26, "log10_of_the_rate_per_second": {"r²SCAN": -2.0, "HSE06": -1.4, "DD-PBE0": -1.4, "HISS": -1.4, "HSE06, relaxed": -1.4}, "range_in_decades": 0.6}, "400 °C": {"prefactor_THz": 0.28, "log10_of_the_rate_per_second": {"r²SCAN": 1.0, "HSE06": 1.5, "DD-PBE0": 1.5, "HISS": 1.5, "HSE06, relaxed": 1.5}, "range_in_decades": 0.5}}}], "barriers_of_the_other_hops_that_were_found,_in_r²SCAN_at_the_lower_cutoff_eV": [1.67, 1.69, 1.87, 1.91, 2.15], "notes": ["While its hops were searched, it settled 0.06 eV under the first search's lowest form, in r²SCAN, and they start from there."]}], "note_on_the_runs": "A run of rough relaxations has up to four, with the time of all and the steps of the longest.", "run_times": ["rough r²SCAN relaxations of a search, in our DFT code, 12 runs (181 atoms): 170 to 982 s each on 4 vCPUs (AMD EPYC, Intel Xeon).", "rough r²SCAN bands, with their saddles and descents, in our DFT code, 42 runs (181 atoms): 293 to 8,791 s each on 4 vCPUs (AMD EPYC, Intel Xeon).", "r²SCAN saddle search and single point, in our DFT code, 2 runs (181 atoms): 486 to 530 s each on 8 vCPUs (Intel Xeon).", "single points in HSE06, DD-PBE0, HISS, with the search for lower states, in our DFT code, 4 runs (181 atoms): 39 to 59 s each on one H100.", "HSE06 saddle search and single point, in our DFT code, 2 runs (181 atoms): 29 to 42 s each on one H100.", "r²SCAN relaxation and single point, in our DFT code, 2 runs (181 atoms): 184 to 187 s each on 8 vCPUs (AMD EPYC).", "HSE06 relaxation and single point, in our DFT code, 2 runs (181 atoms): 23 to 26 s each on one H100.", "the whole cell's rough r²SCAN force constants, by finite differences, in our DFT code, 3 runs (181 atoms): 247 to 275 s each on one H100."]}